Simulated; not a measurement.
{"series": "Single impacts of H at 25 eV on Si(100)-(2×1), with one H on each dimer atom, along the normal", "what_changes": "the aim", "about": "These values are gathered from the members' own records, and the series may have further members that aren't given here. A pair of members is compared in the methods that have both. The methods disagree on it if two put it in opposite orders, each by more than any stated margin, and it's otherwise too close to tell if one is within that margin. Signs are counted likewise. A percentage is null where the mean size is within the margin. Agreement between methods doesn't show that they're right.", "quantities": [{"quantity": "the share of its energy that the projectile takes away, in %", "methods_and_checks": ["Each value is from one trajectory of a neutral atom into a slab at rest, by Born–Oppenheimer dynamics in VASP in the functional that is named. It hasn't been checked against measurements. The periodic cells are small, which can change what leaves and the damage. Such cells were tested against much larger ones with Ar, on a learned potential. Where either cell lost an atom off its top, both lost as many in about 70%. The counts of broken bonds differed by 28% of their mean. Bonds are judged by distance."], "members": [{"member": "a point 0.1 Å from the highest Si atom", "note": "In r²SCAN: The H is reflected, and keeps 20.93 eV (83.7% of its energy). Nothing else leaves within 232 fs. No bond is left broken or new. Its own record lists a doubt.", "r²SCAN": 83.7}, {"member": "point 1 of an evenly scattered sequence", "note": "In r²SCAN: The H is reflected, and keeps 20.14 eV (80.6% of its energy). Nothing else leaves within 109 fs. No bond is left broken or new. Its own record lists a doubt.", "r²SCAN": 80.6}]}, {"quantity": "the projectile's greatest depth beneath the host's highest atom, in Å", "methods_and_checks": ["Each value is from one trajectory of a neutral atom into a slab at rest, by Born–Oppenheimer dynamics in VASP in the functional that is named. It hasn't been checked against measurements."], "members": [{"member": "a point 0.1 Å from the highest Si atom", "note": "Its own record lists a doubt.", "r²SCAN": -0.65}, {"member": "point 1 of an evenly scattered sequence", "note": "Its own record lists a doubt.", "r²SCAN": 1.8}]}, {"quantity": "the greatest kinetic energy of any of the slab's atoms, in eV", "methods_and_checks": ["Each value is from one trajectory of a neutral atom into a slab at rest, by Born–Oppenheimer dynamics in VASP in the functional that is named. It hasn't been checked against measurements."], "members": [{"member": "a point 0.1 Å from the highest Si atom", "note": "Its own record lists a doubt.", "r²SCAN": 2.68}, {"member": "point 1 of an evenly scattered sequence", "note": "Its own record lists a doubt.", "r²SCAN": 3.13}]}, {"quantity": "the potential energy at the step with the greatest force on the projectile, in eV", "methods_and_checks": ["Single points in VASP on structures from one r²SCAN trajectory for each member, counted from the slab at rest and the projectile far away. All the methods share those structures, and what an impact leaves is partly chance, so their agreement doesn't make a jump between members a trend. No such energy has been checked against a measurement."], "members": [{"member": "a point 0.1 Å from the highest Si atom", "note": "Its own record lists a doubt.", "r²SCAN": 20.74, "r²SCAN+rVV10": 20.71, "PBEsol": 20.45, "RPBE": 20.83}, {"member": "point 1 of an evenly scattered sequence", "note": "Its own record lists a doubt.", "r²SCAN": 22.72, "r²SCAN+rVV10": 22.7, "PBEsol": 22.57, "RPBE": 22.93}], "agreement": {"margin": 0.2, "all methods": {"on_each_member's_sign": {"agree": 2, "disagree": 0}, "on_each_pair's_order": {"agree": 1, "disagree": 0}}, "r²SCAN+rVV10 against r²SCAN": {"on_each_member's_sign": {"agree": 2, "disagree": 0}, "on_each_pair's_order": {"agree": 1, "disagree": 0}, "mean_difference": -0.025, "mean_absolute_difference_as_percent_of_the_mean_size": 0.1, "mean_absolute_difference_in_changes_between_members_as_percent_of_their_mean_size": 0.5}, "PBEsol against r²SCAN": {"on_each_member's_sign": {"agree": 2, "disagree": 0}, "on_each_pair's_order": {"agree": 1, "disagree": 0}, "mean_difference": -0.22, "mean_absolute_difference_as_percent_of_the_mean_size": 1.0, "mean_absolute_difference_in_changes_between_members_as_percent_of_their_mean_size": 7.1}, "RPBE against r²SCAN": {"on_each_member's_sign": {"agree": 2, "disagree": 0}, "on_each_pair's_order": {"agree": 1, "disagree": 0}, "mean_difference": 0.15, "mean_absolute_difference_as_percent_of_the_mean_size": 0.7, "mean_absolute_difference_in_changes_between_members_as_percent_of_their_mean_size": 6.1}}}]}